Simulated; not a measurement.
{"series": "Diffusion of the host's own atoms along the Σ5 (001) twist boundary of metals", "what_changes": "the host", "about": "These values are gathered from the members' own records, and the series may have further members that aren't given here. A pair of members is compared in the methods that have both. The methods disagree on it if two put it in opposite orders, each by more than any stated margin, and it's otherwise too close to tell if one is within that margin. Signs are counted likewise. A percentage is null where the mean size is within the margin. Agreement between methods doesn't show that they're right.", "quantities": [{"quantity": "activation energy in the easiest direction, in eV", "methods_and_checks": ["r²SCAN forms and saddles in the DFT code, from a learned potential's search, with the other methods as single points on those structures, scaled to their own lattices. They're at 0 K, with one defect in a small periodic cell. Each activation energy counts from the lowest state in its own cell, so a boundary that binds the mover can have a higher one than the crystal and still carry more. H, B, C, N and O were made to travel only as interstitials. This sort missed its lab check, of activation energies in metals. Differences between guests in one metal were off by 0.41 eV, or 148% of their measured size. Differences between metals' self-diffusion were off by 0.50 eV, or 54% of their measured size. Most guests' measurements are of the triple product, which includes segregation, and were compared with the route's top over the guest in the perfect crystal. The median of three of our higher-energy boundaries stood for a polycrystal. Each was taken in its easiest direction, though a real polycrystal needs the harder ones too."], "members": [{"member": "Al (fcc)", "r²SCAN": 0.69, "PBEsol": 0.58, "RPBE": 0.54}, {"member": "Cu (fcc)", "r²SCAN": 0.81, "PBEsol": 0.85, "RPBE": 0.68}, {"member": "Mo (bcc)", "r²SCAN": 1.89, "PBEsol": 1.94, "RPBE": 1.81}, {"member": "Rh (fcc)", "r²SCAN": 1.65, "PBEsol": 1.79, "RPBE": 1.51}, {"member": "W (bcc)", "r²SCAN": 2.39, "PBEsol": 2.36, "RPBE": 2.27}, {"member": "Ir (fcc)", "r²SCAN": 2.27, "PBEsol": 2.4, "RPBE": 2.07}, {"member": "Au (fcc)", "note": "For the Au vacancy, at the boundary: in its lowest form the two sides have sheared by 0.4 Å, which one defect couldn't do to a wide boundary, so its energy depends on the cell's coverage.", "r²SCAN": 0.43, "PBEsol": 0.55, "RPBE": 0.34}], "agreement": {"margin": 0.05, "all methods": {"on_each_member's_sign": {"agree": 7, "disagree": 0}, "on_each_pair's_order": {"agree": 19, "disagree": 0, "too_close_to_tell": 2}}, "PBEsol against r²SCAN": {"on_each_member's_sign": {"agree": 7, "disagree": 0}, "on_each_pair's_order": {"agree": 19, "disagree": 0, "too_close_to_tell": 2}, "mean_difference": 0.0486, "mean_absolute_difference_as_percent_of_the_mean_size": 6.1, "mean_absolute_difference_in_changes_between_members_as_percent_of_their_mean_size": 11.4}, "RPBE against r²SCAN": {"on_each_member's_sign": {"agree": 7, "disagree": 0}, "on_each_pair's_order": {"agree": 21, "disagree": 0}, "mean_difference": -0.13, "mean_absolute_difference_as_percent_of_the_mean_size": 9.0, "mean_absolute_difference_in_changes_between_members_as_percent_of_their_mean_size": 4.9}}}, {"quantity": "activation energy in the easiest direction less the perfect crystal's, in eV", "methods_and_checks": ["r²SCAN forms and saddles in the DFT code, from a learned potential's search, with the other methods as single points on those structures, scaled to their own lattices. They're at 0 K, with one defect in a small periodic cell. Each activation energy counts from the lowest state in its own cell, so a boundary that binds the mover can have a higher one than the crystal and still carry more. H, B, C, N and O were made to travel only as interstitials. This sort missed its lab check, of activation energies in metals. Differences between guests in one metal were off by 0.41 eV, or 148% of their measured size. Differences between metals' self-diffusion were off by 0.50 eV, or 54% of their measured size. Most guests' measurements are of the triple product, which includes segregation, and were compared with the route's top over the guest in the perfect crystal. The median of three of our higher-energy boundaries stood for a polycrystal. Each was taken in its easiest direction, though a real polycrystal needs the harder ones too."], "members": [{"member": "Al (fcc)", "r²SCAN": -0.82, "PBEsol": -0.81, "RPBE": -0.71}, {"member": "Cu (fcc)", "r²SCAN": -1.15, "PBEsol": -1.22, "RPBE": -1.01}, {"member": "Mo (bcc)", "r²SCAN": -2.52, "PBEsol": -2.28, "RPBE": -2.14}, {"member": "Rh (fcc)", "r²SCAN": -2.05, "PBEsol": -2.29, "RPBE": -1.93}, {"member": "W (bcc)", "r²SCAN": -3.1, "PBEsol": -2.79, "RPBE": -2.6}, {"member": "Ir (fcc)", "r²SCAN": -2.06, "PBEsol": -2.31, "RPBE": -2.0}, {"member": "Au (fcc)", "note": "For the Au vacancy, at the boundary: in its lowest form the two sides have sheared by 0.4 Å, which one defect couldn't do to a wide boundary, so its energy depends on the cell's coverage.", "r²SCAN": -0.51, "PBEsol": -0.74, "RPBE": -0.42}], "agreement": {"margin": 0.05, "all methods": {"on_each_member's_sign": {"agree": 7, "disagree": 0}, "on_each_pair's_order": {"agree": 18, "disagree": 0, "too_close_to_tell": 3}}, "PBEsol against r²SCAN": {"on_each_member's_sign": {"agree": 7, "disagree": 0}, "on_each_pair's_order": {"agree": 18, "disagree": 0, "too_close_to_tell": 3}, "mean_difference": -0.0329, "mean_absolute_difference_as_percent_of_the_mean_size": 11.1, "mean_absolute_difference_in_changes_between_members_as_percent_of_their_mean_size": 23.8}, "RPBE against r²SCAN": {"on_each_member's_sign": {"agree": 7, "disagree": 0}, "on_each_pair's_order": {"agree": 20, "disagree": 0, "too_close_to_tell": 1}, "mean_difference": 0.2, "mean_absolute_difference_as_percent_of_the_mean_size": 11.5, "mean_absolute_difference_in_changes_between_members_as_percent_of_their_mean_size": 16.0}}}]}